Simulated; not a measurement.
{"material": "P6/mmm SrPd₅(11-21) on R-3 MgPdF₆(01-12)", "family": "metals on semiconductors and insulators", "design": {"substrate": "MgPdF6", "film": "SrPd5", "fit": 1}, "method": "One abrupt interface between two stoichiometric slabs in vacuum, at 0 K, with the film strained to the substrate. Each crystal was relaxed beforehand in r²SCAN+rVV10 in VASP. The learned potential PET-MAD ranked its faces and endings, and with D3 chose the arrangement, and but for a ferromagnet set the film's thinning and inner displacements and each slab's far face, which DFT holds as they are. r²SCAN+rVV10 in our DFT code (PAW, 480 eV, dipole correction) relaxed up to 6 Å on each side of the interface, and the same atoms of each slab alone, for up to three pairs of endings. The values are those of the pair with the highest work of separation less what its two cuts cost in the potential. Band edges are those of the unstrained bulk crystals in HSE06, plus any spin–orbit shift from r²SCAN in VASP, lined up by the atoms' potentials in each slab's middle, and followed to the interface along any field there.", "check_against_measurements": {"summary": "The barriers were compared with published measurements on 249 pairs, whatever face was measured and with a pair's two barriers related by its measured gap, and were 0.45 eV off for electrons and 0.53 for holes (root mean square), with the largest misses on wide gaps. Their differences between two substrates under one metal beat predicting none, though for electrons only narrowly without the gaps of over 5 eV, but those between two metals on one substrate didn't: they were 0.44 eV off against 0.38, though 70% of those measured at 0.2 eV or more had the right sign. The works were compared with those of 62 pairs, mostly from liquid drops on ceramics or glass and then raised by 28% (the median by which the solid metals' calculated surface energies exceed their liquids' measured surface tensions), and were 0.76 J/m² too high on average, most of all on nitrides, SiC and diamond, and their differences were worse than predicting none (1.04 against 0.54 J/m²). The dipole is unchecked. Where two metals' barriers were calculated to differ by 0.65 eV or more, the measured difference was typically a third of that, so a ranking of metals is the calculation's, and may not hold in real contacts. The 25 electron barriers that were calculated at 0.6 eV or less, with 1.5 eV or more for holes, were 0.5 eV too low on average. About a fifth of the library was added after this comparison: most of its magnets, ordered alloys and semimetals, every crystal of over 24 atoms, and those with Pr, Nd or a noble gas. Eleven electron barriers with those metals, seven of them Cr's, were then 0.77 eV off, or 0.43 without Cr on BN, which was 2.2 eV too low. Three more were stopped unfinished.", "properties": {"electron barrier": {"bar": "missed, with an error in a change of substrate of 0.63 eV, against a bar of 0.40 and 1.31 for predicting no change", "least_change_taken_as_resolved": "0.65 eV"}, "hole barrier": {"bar": "missed, with an error in a change of substrate of 0.80 eV, against a bar of 0.40 and 1.71 for predicting no change", "least_change_taken_as_resolved": "0.8 eV"}}, "failed": {"a barrier's change between two metals on one substrate": "an error of 0.44 eV, against a bar of 0.40 and 0.38 for predicting no change", "work of separation": "an error in a change of 1.04 J/m², against a bar of 0.45 and 0.54 for predicting no change"}}, "warnings": ["Nothing tests whether the two crystals would react, or whether this interface could be grown. Other faces, endings or oxygen contents can give very different values."], "caution": "Some of these results are doubtful; see the notes after them.", "substrate": {"formula": "MgPdF6", "space_group": "R-3", "lattice_lengths_A": [4.859, 4.859, 13.521], "face": "(01-12)", "cells_in_the_ending": 1, "outer_planes_before_relaxing": "F, F₂ at 1.2 Å, MgPd at 1.8 Å, F₂ at 2.3 Å", "hse06_gap_eV": 4.24, "spin_orbit_coupling_included": true, "bare_ionisation_energy_eV": 11.01, "bare_electron_affinity_eV": 6.77}, "film": {"formula": "SrPd5", "space_group": "P6/mmm", "lattice_lengths_A": [5.387, 5.387, 4.39], "face": "(11-21)", "cells_in_the_ending": 1, "outer_planes_before_relaxing": "SrPd₄, Pd at 1.1 Å, SrPd₄ at 2.3 Å", "bare_work_function_eV": 4.07}, "fit": "1 cell of SrPd₅(11-21) on 2 of MgPdF₆(01-12), with [2-1-1-3] along [20-2-1], in 51.6 Å² and 132 atoms; the film is strained by +4.2% and +3.1% in the plane and −3.1% along its normal", "values": {"electron_barrier_eV": 0.62, "hole_barrier_eV": 3.62, "work_of_separation_J_per_m2": 2.85, "shortest_distance_across_A": 2.05, "interface_dipole_eV": -3.33}, "standard_errors": {}, "definitions": {"electron_barrier_eV": "The substrate's conduction edge less the Fermi level.", "hole_barrier_eV": "The Fermi level less the substrate's valence edge.", "work_of_separation_J_per_m2": "The energy to part the interface into two relaxed slabs, with the film still strained.", "shortest_distance_across_A": "The shortest distance between an atom of the substrate and one of the film.", "interface_dipole_eV": "How far joining raises the film's levels against the substrate's, from where a common vacuum level puts them."}, "search": ["the learned potential PET-MAD, with D3's dispersion, relaxed 32 placings of 2 pairs of endings, and has a work of separation of 3.08 J/m² for this one", "MgPdF₆ ends, before relaxing and in one cell of its face, in F, F₂ at 1.2 Å, MgPd at 1.8 Å, F₂ at 2.3 Å", "SrPd₅ ends, before relaxing and in one cell of its face, in SrPd₄, Pd at 1.1 Å, SrPd₄ at 2.3 Å"], "other_endings": ["in the same DFT with SrPd₅ ending in Pd, SrPd₄ at 1.1 Å, Pd at 2.3 Å, which ranks 1.15 J/m² behind: electron barrier 0.72 eV, hole barrier 3.52 eV, dipole −3.00 eV and work of separation 1.70 J/m²"], "bonding": "shortest distance across 2.05 Å (Pd–F, the film's atom first); contacts within 1.17 times their covalent radii and 0.7 Å of both atoms' shortest: Pd–F 7.8 per nm² at 2.05–2.15 Å, Sr–F 15.5 per nm² at 2.39–2.78 Å", "structure": {"cell_A": [[4.859, 5.309, 0.0], [-4.859, 5.309, 0.0], [0.0, 0.0, 48.0]], "symbols": "F F F Mg Pd F F F F F F Mg Pd F F F F F F Mg Pd F F F F F F Mg Pd F F F F F F Mg Pd F F F F F F Mg Pd F F F F F F Mg Pd F F F F F F Mg Pd F F F F F F Mg Pd F F F F F F Mg Pd F F F F F F Mg Pd F F F F F F Mg Pd F F F Pd Sr Pd Pd Pd Pd Pd Sr Pd Pd Pd Pd Pd Sr Pd Pd Pd Pd Pd Sr Pd Pd Pd Pd Pd Sr Pd Pd Pd Pd Pd Sr Pd Pd Pd Pd", "substrate_atoms": 96, "positions_from_the_learned_potential_A": [[-0.69, 7.64, 6.79], [1.55, 3.16, 7.97], [-3.98, 5.82, 7.97], [2.35, 4.76, 8.72], [0.01, 2.14, 8.51], [-0.84, 9.1, 9.02], [-1.54, 6.43, 9.01], [0.72, 1.93, 10.32], [1.63, 4.59, 10.49], [-0.9, 5.36, 11.63], [-1.62, 8.05, 11.65], [0.0, 1.72, 12.17], [2.42, 4.38, 12.22], [-3.25, 6.02, 12.75], [0.87, 3.4, 12.76], [3.17, 4.15, 13.97], [-0.74, 6.82, 14.03], [1.56, 2.26, 15.24], [0.82, 4.95, 15.25], [2.43, 3.95, 15.79], [0.0, 1.29, 15.79], [-0.82, 8.25, 16.32], [-1.56, 5.63, 16.33], [0.74, 1.07, 17.54], [1.69, 3.74, 17.6], [3.99, 4.49, 18.81], [-1.61, 7.18, 18.82], [0.0, 0.86, 19.36], [2.43, 3.52, 19.36], [1.61, 5.16, 19.89], [0.87, 2.54, 19.91], [-1.69, 8.6, 21.11], [-0.74, 5.96, 21.18], [-3.3, 6.71, 22.38], [0.82, 4.09, 22.4], [2.46, 3.09, 22.9], [0.01, 0.44, 22.91], [-0.85, 7.34, 23.56], [3.32, 4.77, 23.52], [-3.97, 5.57, 24.6], [1.77, 2.94, 24.79], [-0.7, 9.3, 26.29], [-1.61, 4.53, 26.1], [-3.64, 4.46, 26.09], [-2.03, 7.85, 26.51], [0.65, 3.95, 27.32], [-3.22, 6.35, 26.98], [-1.71, 7.68, 28.53], [-0.69, 2.33, 6.79], [1.55, 8.47, 7.97], [0.88, 5.82, 7.97], [-2.51, 4.76, 8.72], [0.01, 7.45, 8.51], [-0.84, 3.79, 9.02], [3.32, 6.43, 9.01], [0.72, 7.24, 10.32], [-3.23, 4.59, 10.49], [3.96, 5.36, 11.63], [-1.62, 2.74, 11.65], [0.0, 7.03, 12.17], [-2.44, 4.38, 12.22], [1.61, 6.02, 12.75], [0.87, 8.71, 12.76], [-1.69, 4.15, 13.97], [-0.74, 1.51, 14.03], [1.56, 7.57, 15.24], [-4.04, 4.95, 15.25], [-2.43, 3.95, 15.79], [0.0, 6.6, 15.79], [-0.82, 2.94, 16.32], [3.3, 5.63, 16.33], [0.74, 6.38, 17.54], [-3.17, 3.74, 17.6], [-0.87, 4.49, 18.81], [-1.61, 1.87, 18.82], [0.0, 6.17, 19.36], [-2.43, 3.52, 19.36], [-3.25, 5.16, 19.89], [0.87, 7.85, 19.91], [-1.69, 3.29, 21.11], [4.12, 5.96, 21.18], [1.56, 6.71, 22.38], [0.82, 9.4, 22.4], [-2.46, 3.06, 22.89], [0.0, 5.73, 22.93], [-0.8, 2.14, 23.46], [-1.49, 4.64, 23.55], [0.68, 5.38, 24.73], [1.67, 8.1, 25.02], [-0.7, 1.9, 25.98], [3.14, 5.95, 28.14], [-0.01, 3.64, 25.46], [2.35, 6.92, 26.56], [-3.28, 4.02, 27.99], [0.56, 6.78, 27.48], [-0.74, 3.17, 29.72], [3.41, 5.39, 41.21], [-1.46, 7.63, 40.45], [0.13, 2.08, 40.44], [1.83, 7.39, 40.44], [-3.87, 4.74, 40.53], [0.97, 4.74, 40.52], [-1.45, 4.09, 39.43], [3.4, 6.07, 38.19], [0.16, 6.04, 38.34], [-3.07, 6.03, 38.34], [0.98, 3.36, 38.28], [0.98, 8.67, 38.28], [-1.45, 7.91, 37.17], [-1.45, 4.53, 36.08], [0.17, 9.84, 36.08], [1.78, 4.53, 36.08], [0.98, 7.19, 36.08], [0.98, 1.88, 36.08], [3.4, 6.46, 34.97], [-1.47, 8.29, 33.87], [0.12, 3.11, 33.96], [1.77, 8.41, 33.91], [-3.89, 5.78, 33.8], [0.99, 5.76, 33.85], [-1.46, 4.97, 32.78], [-1.4, 1.82, 31.61], [0.06, 6.76, 31.55], [-2.97, 6.77, 31.42], [1.03, 4.17, 31.76], [-3.83, 4.21, 31.66], [-1.41, 8.92, 30.82], [-1.17, 5.2, 28.33], [0.1, 0.18, 29.55], [1.85, 5.54, 29.77], [0.85, 8.05, 29.5], [1.21, 2.78, 29.23]], "relaxed_positions_A": [[-0.69, 7.64, 6.79], [1.55, 3.16, 7.97], [-3.98, 5.82, 7.97], [2.35, 4.76, 8.72], [0.01, 2.14, 8.51], [-0.84, 9.1, 9.02], [-1.54, 6.43, 9.01], [0.72, 1.93, 10.32], [1.63, 4.59, 10.49], [-0.9, 5.36, 11.63], [-1.62, 8.05, 11.65], [0.0, 1.72, 12.17], [2.42, 4.38, 12.22], [-3.25, 6.02, 12.75], [0.87, 3.4, 12.76], [3.17, 4.15, 13.97], [-0.74, 6.82, 14.03], [1.56, 2.26, 15.24], [0.82, 4.95, 15.25], [2.43, 3.95, 15.79], [0.0, 1.29, 15.79], [-0.82, 8.25, 16.32], [-1.56, 5.63, 16.33], [0.74, 1.07, 17.54], [1.69, 3.74, 17.6], [3.99, 4.49, 18.81], [-1.61, 7.18, 18.82], [0.0, 0.86, 19.36], [2.43, 3.52, 19.36], [1.61, 5.16, 19.89], [0.87, 2.54, 19.91], [-1.69, 8.6, 21.11], [-0.74, 5.96, 21.18], [-3.3, 6.71, 22.38], [0.82, 4.09, 22.4], [2.45, 3.09, 22.93], [0.01, 0.45, 22.92], [-0.86, 7.34, 23.56], [3.32, 4.78, 23.51], [-3.99, 5.59, 24.61], [1.75, 2.97, 24.8], [-0.71, 9.29, 26.26], [-1.63, 4.59, 26.14], [-3.65, 4.5, 26.13], [-2.06, 7.88, 26.52], [0.62, 3.97, 27.36], [-3.28, 6.38, 27.0], [-1.69, 7.69, 28.51], [-0.69, 2.33, 6.79], [1.55, 8.47, 7.97], [0.88, 5.82, 7.97], [-2.51, 4.76, 8.72], [0.01, 7.45, 8.51], [-0.84, 3.79, 9.02], [3.32, 6.43, 9.01], [0.72, 7.24, 10.32], [-3.23, 4.59, 10.49], [3.96, 5.36, 11.63], [-1.62, 2.74, 11.65], [0.0, 7.03, 12.17], [-2.44, 4.38, 12.22], [1.61, 6.02, 12.75], [0.87, 8.71, 12.76], [-1.69, 4.15, 13.97], [-0.74, 1.51, 14.03], [1.56, 7.57, 15.24], [-4.04, 4.95, 15.25], [-2.43, 3.95, 15.79], [0.0, 6.6, 15.79], [-0.82, 2.94, 16.32], [3.3, 5.63, 16.33], [0.74, 6.38, 17.54], [-3.17, 3.74, 17.6], [-0.87, 4.49, 18.81], [-1.61, 1.87, 18.82], [0.0, 6.17, 19.36], [-2.43, 3.52, 19.36], [-3.25, 5.16, 19.89], [0.87, 7.85, 19.91], [-1.69, 3.29, 21.11], [4.12, 5.96, 21.18], [1.56, 6.71, 22.38], [0.82, 9.4, 22.4], [-2.5, 3.05, 22.97], [-0.01, 5.72, 22.95], [-0.81, 2.14, 23.42], [-1.51, 4.63, 23.57], [0.68, 5.42, 24.74], [1.66, 8.14, 25.0], [-0.72, 1.95, 25.92], [3.14, 6.0, 28.1], [-0.01, 3.7, 25.53], [2.34, 6.96, 26.57], [-3.28, 4.02, 28.0], [0.57, 6.76, 27.5], [-0.72, 3.15, 29.74], [3.41, 5.38, 41.24], [-1.46, 7.62, 40.48], [0.13, 2.07, 40.47], [1.83, 7.38, 40.46], [-3.87, 4.73, 40.56], [0.97, 4.73, 40.55], [-1.45, 4.08, 39.45], [3.4, 6.06, 38.22], [0.16, 6.02, 38.37], [-3.07, 6.02, 38.37], [0.98, 3.35, 38.3], [0.98, 8.66, 38.3], [-1.45, 7.9, 37.19], [-1.45, 4.52, 36.11], [0.17, 9.83, 36.11], [1.79, 4.52, 36.11], [0.98, 7.18, 36.11], [0.98, 1.87, 36.11], [3.4, 6.45, 34.99], [-1.47, 8.33, 33.89], [0.13, 3.1, 33.97], [1.77, 8.4, 33.93], [-3.9, 5.78, 33.82], [0.98, 5.78, 33.87], [-1.47, 4.95, 32.81], [-1.42, 1.82, 31.61], [0.01, 6.73, 31.55], [-2.94, 6.74, 31.41], [1.04, 4.19, 31.79], [-3.84, 4.19, 31.71], [-1.42, 8.91, 30.85], [-1.18, 5.22, 28.4], [0.08, 0.19, 29.63], [1.87, 5.52, 29.77], [0.84, 8.05, 29.54], [1.23, 2.76, 29.24]], "largest_force_eV_per_A": 0.063}, "notes_on_the_results": {"known_limit": "An outer plane is only partly filled on MgPdF₆(01-12) (which keeps F of a plane of F₂). Such a face's bare levels may be far from a real surface's, and so may the line-up where the crystals hardly bond. The crystals have begun to react or mix, which the values include, where atoms have lost at least half of their shortest bonds to their own crystal and are bonded to the other: 1 F of MgPdF₆ (from Pd to Sr), 1 F of MgPdF₆ (from Mg to Pd), 2 F of MgPdF₆ (from Pd to Pd) and 1 F of MgPdF₆ (from Mg to Sr). Against measurements of liquid metals on crystals with a gap, this method's works of separation did worse than predicting no change. They are those of ideal, clean faces, and can be many times the measured ones, above all on diamond, SiC and nitrides. Where a line on other endings gives only their values, their warnings weren't printed. Such an ending may have a field, charge in its bands, next to no gap or rearranged atoms, as about half of those in a test of junctions did. Our DFT code often warns that a k-mesh, which is shifted off Γ, lacks the crystal's symmetry. For 107 bulk crystals with that warning, the HSE06 gaps were within 0.1 eV of VASP's. Its effect on the slabs is untested.", "warnings": ["The interface has rearranged, moving an atom of F in MgPdF₆ by 2.2 Å. The work includes that, and another search could end elsewhere."]}, "run_times": ["structure search with the learned potential PET-MAD and D3 (132 atoms): 594 s on 16 vCPUs (AMD EPYC).", "r²SCAN+rVV10 potentials and edges of a bulk crystal in our DFT code (8 atoms): 14 s on 16 vCPUs (Intel Xeon).", "HSE06 band edges of a bulk crystal in our DFT code (8 atoms): 21 s on 16 vCPUs (Intel Xeon).", "r²SCAN+rVV10 relaxation of a slab in our DFT code, 5 runs (36 to 132 atoms): 26 to 592 s each on 16 vCPUs (AMD EPYC, Intel Xeon).", "r²SCAN+rVV10 single point of a slab in our DFT code, 2 runs (132 atoms): 236 to 319 s each on 60 vCPUs (AMD EPYC).", "r²SCAN+rVV10 single point of a slab in our DFT code, 3 runs (36 to 96 atoms): 51 to 112 s each on 16 vCPUs (AMD EPYC, Intel Xeon)."]}